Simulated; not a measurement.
{"formula": "LaPtH5", "space_group": "C2/c", "property": "plasma frequency and Fermi velocity", "method": {"name": "r²SCAN", "program": "The DFT code and BoltzTraP2 26.3.1", "known_error": "In our tests on 28 metals, its plasma frequencies missed the measured ones by 13% in the median and were mostly too high, most of all in the magnets Fe and FeSn, at 1.7 and 2.6 times the measured."}, "notes": ["BoltzTraP2 interpolated the bands from 372 irreducible k-points. The sums over the Fermi surface are at 300 K, without spin–orbit coupling. The plasma frequency is Drude's, unscreened. All electrons are taken to have one mean free path λ, which isn't calculated. Correlations that make electrons heavier are left out."], "structure": {"cell": {"a": 8.203, "b": 4.73, "c": 8.193, "beta": 111.32}, "sites": [["La", "4c", 0.25, 0.25, 0], ["Pt", "4e", 0, 0.2513, 0.25], ["H", "4e", 0, 0.6258, 0.25], ["H", "8f", 0.0477, 0.2306, 0.4624], ["H", "8f", 0.2121, 0.2284, 0.2974]], "relaxed_in": "r²SCAN", "starting_structure": "a guess, made by putting other elements into another crystal's structure, and relaxing or resizing it with learned potentials"}, "values": {"plasma_frequency_eV": 1.61, "rms_fermi_velocity_1e5_m_per_s": 3.44, "resistivity_times_mean_free_path_1e-16_ohm_m2": 74.5, "lowest_plasma_frequency_eV": 1.18, "highest_plasma_frequency_eV": 2.1, "resistivity_times_mean_free_path_along_best_axis_1e-16_ohm_m2": 61.5, "resistivity_times_mean_free_path_along_worst_axis_1e-16_ohm_m2": 91.6}, "ground_state": {"method": "r²SCAN", "program": "dft", "energy_above_hull_meV_per_atom": 0, "magnetic_order": "none"}, "notes_on_the_results": {"notes": ["The plasma frequency is 2.10 eV along b, 1.40 at 3° from [101] and 1.18 at 3° from [10−1], with a root mean square of 1.61. On their own k-mesh, these sums have 0.088 states per eV and atom at the Fermi level.", "The resistivity times λ is 61.5 × 10⁻¹⁶ Ω m² along b, 76.5 at 3° from [101] and 91.6 at 3° from [10−1], with a harmonic mean of 74.5."]}, "run_times": {"this_property": ["r²SCAN single point with band energies, 3 runs (14 atoms, 288 k-points): from 7 s (bands at 141 k-points) to 12 s (bands at 372 k-points) on 16 vCPUs, summing to 26 s.", "BoltzTraP2, band interpolation and Boltzmann transport, 2 runs (14 atoms, 4 bands): 4 s (372 irreducible k-points) and 6 s (141 irreducible k-points) on 4 vCPUs (AMD EPYC).", "Together these used 7.6 vCPU-minutes."]}}